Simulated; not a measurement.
{"property": "binding of a point defect to a dislocation", "host": "Cu", "host_structure": "fcc", "dislocation": "1/2⟨110⟩ edge dislocation", "burgers_vector": "1/2⟨110⟩, 2.52 Å long", "line": "⟨112⟩", "glide_plane": "{111}", "defect": "interstitial F", "series": ["Interstitials at the 1/2⟨110⟩ edge dislocation in Cu, by defect", "Interstitial F at the dislocations of Cu, by dislocation", "Interstitial F at the 1/2⟨110⟩ edge dislocation in fcc elements, by host"], "definition": "The defect's energy in the perfect crystal less that at its best place found at the core, each over the same cell without it, so that a positive value means attraction. The defect is defined by the atoms added and removed, and may take any shape.", "cell": "A periodic cell of 744 atoms, 8.7 Å long along the line, has two straight dislocations of opposite sign. Each lies 22 Å from the nearest other, and the cell was strained to cancel its mean normal stresses across the line, which leaves shear stresses of up to 0.7 GPa. Like dislocations repeat every 39 Å on a glide plane, which makes a split or spread core narrower than a lone one. One dislocation takes the defect.", "method": "Plane-wave PAW DFT in our DFT code, at 0 K, with no vibrations or spin–orbit coupling. Every run has a cutoff of 330 eV (the middle of its fade, and below the program's default for many elements), with our DFT code's larger frozen core for Cu, and Gaussian smearing of 0.25 eV. PBEsol relaxed the structures, at its own lattice. The values in r²SCAN and RPBE are single points on those, scaled to each one's own volume. Each supercell's energy follows our DFT code's search for lower electronic states, magnetic ones included. The reference is a perfect supercell of 288 atoms with the same length along the line. Forces are under 0.02 eV/Å, with the atoms over 10 Å across the line from the defect held, on a 1×1×2 k-mesh that is shifted by a quarter step. Half-shifted meshes of 2×2×7 and 3×3×7 in the two cells, run from the same moments with no new search, change PBEsol's binding by -0.04 eV, which is added to each method's value. They also decide between places within 0.08 eV.", "search": "At the core the learned potential PET-MAD made 72 relaxations, from unlike hollows and other places and from random leaps. DFT relaxed 2 structures: the lowest of those. The perfect crystal was searched likewise, with 3 in DFT.", "known_errors": "This kind of calculation narrowly missed its check against measurements. r²SCAN gave 9 of 13 bindings within a factor of 1.5 (median error 18%), while H in Al, N in Fe, O in Ta and Ag in Al were 36 to 70% too weak. Differences between like cases had 13 of 16 signs right, but a median error of 53%, where 50% was allowed. That covers only the hosts Al, Fe, Ni, Cu, Ag, Ta and W. In a test with embedded-atom potentials, this cell bound a vacancy 16% more strongly in Al and 26% more strongly in Cu than a cell over twice as wide. In 5 DFT repeats, a line at least half as long again changed the binding by 0.015 eV (3%) on average. In 11 random cases, a search twice as wide and from another seed changed none by over 0.03 eV (3%). On nine bindings in Al, Cu, Mo and W, eight of them in smaller cells, r²SCAN in VASP differed by 0.012 eV (2%) on average, and by at most 0.035 eV (9%). On 27 in Al, Nb and Ta it differed by 0.029 eV (4%) on average, and most for Fe, whose moments differed too: by 0.12 eV (14%) in Ta, and by 0.23 eV in Nb, where our DFT code found no binding. In 58 tests of r²SCAN, PBEsol and RPBE on small cells, these settings gave forces within 0.5% of those at 600 eV with the default cores.", "binding_energy_eV": {"PBEsol": 1.12, "r²SCAN": 1.13, "RPBE": 0.98}, "agreement": "All find attraction. They span 0.15 eV, or 14% of their mean size.", "by_place": {"about": "PBEsol's binding at each unlike place that it relaxed, on the relaxations' mesh, plus the finer meshes' change of the best place's binding. So the other rows can be 0.1 eV off.", "columns": ["x from the core's middle (Å)", "y", "the clean site's volume (% over the crystal's)", "nearest atoms", "binding (eV)"], "rows": [[-4.1, 1.4, 2.6, "5 Cu at 1.99–2.37 Å", 1.12], [-5.0, 1.8, 4.5, "5 Cu at 1.97–2.19 Å", 0.98]]}, "structures_in_PBEsol": {"about": "Of the main states. Atoms are given in Å from the guest, with z along the line, and at the core y normal to {111}. The crystal's nearest neighbours are 2.52 Å apart. An interstitial's clean site is the six nearest atoms of the clean cell. A Löwdin charge depends on its basis, and suits only a comparison of the two places.", "clean_core": {"atoms_unlike_the_crystal's_by_common_neighbour_analysis_in_4.36_ang_of_line": {"bcc": 2, "hcp": 10, "other": 8}}, "at_the_core": {"ang_from_the_core's_middle": 4.4, "side": "away from the extra half-plane (stretched)", "clean_site's_Voronoi_volume_percent_over_the_crystal's": 2.6, "nearest_atoms": "5 Cu at 1.99–2.37 Å", "host_atoms_that_moved_over_0.3_bonds": 0, "Lowdin_charge_e": -0.64, "moment_added_to_the_cell_muB": 0.0, "atoms": ["F 0.00 0.00 0.00", "Cu -1.70 -0.15 -1.03", "Cu 0.36 -0.12 1.98", "Cu 1.89 -0.13 -0.74", "Cu 0.24 2.04 -0.14", "Cu 0.57 -2.27 0.36", "Cu -1.86 -2.20 0.45", "Cu -0.65 -2.25 -1.79", "Cu 0.03 -0.14 -2.95", "Cu -2.70 -0.03 1.32", "Cu -1.18 1.93 2.03", "Cu -2.52 2.01 -0.17", "Cu -1.19 1.93 -2.36", "Cu 1.61 1.95 2.12", "Cu 1.52 1.83 -2.34", "Cu 2.95 -0.11 1.59", "Cu 1.74 -2.22 -1.92", "Cu -0.66 -2.24 2.58", "Cu 2.92 1.93 -0.06", "Cu 2.97 -2.19 0.25", "Cu 1.76 -2.19 2.48"]}, "in_the_perfect_crystal": {"nearest_atoms": "4 Cu at 1.92–1.93 Å", "host_atoms_that_moved_over_0.3_bonds": 0, "Lowdin_charge_e": -0.63, "moment_added_to_the_cell_muB": 0.0, "atoms": ["F 0.00 0.00 0.00", "Cu -1.57 -0.67 -0.88", "Cu 0.01 -0.66 1.81", "Cu 0.01 1.92 -0.01", "Cu 1.58 -0.66 -0.88", "Cu 0.01 -0.54 -2.90", "Cu -1.27 1.55 2.19", "Cu 1.28 1.55 2.19", "Cu -2.54 1.55 0.00", "Cu -1.27 1.54 -2.21", "Cu 1.28 1.55 -2.21", "Cu 2.55 1.55 0.00", "Cu -2.55 -0.53 1.47", "Cu 0.01 -2.62 -1.44", "Cu 2.56 -0.53 1.47", "Cu -1.27 -2.62 0.75", "Cu 1.28 -2.62 0.75"]}}, "run_times": ["PBEsol relaxation of the host alone in the dipole's cell, with a search for lower electronic states, in our DFT code (744 atoms): 177 s on one H200.", "a search of a defect's sites and shapes, with the learned potential PET-MAD, 2 runs (288 to 744 atoms): 301 to 421 s each on 16 vCPUs (Intel Xeon).", "PBEsol relaxation of the defect in the dipole's cell, with a search for lower electronic states, in our DFT code, 2 runs (745 atoms): 168 to 170 s each on one H200.", "PBEsol single point of the host alone in the dipole's cell, on a finer mesh, in our DFT code (744 atoms): 81 s on one H200.", "PBEsol single point of the defect in the dipole's cell, on a finer mesh, in our DFT code (745 atoms): 85 s on one H200.", "r²SCAN single point of the defect in the dipole's cell, with a search for lower electronic states, in our DFT code (745 atoms): 246 s on one H200.", "r²SCAN single point of the host alone in the dipole's cell, with a search for lower electronic states, in our DFT code (744 atoms): 252 s on one H200.", "RPBE single point of the defect in the dipole's cell, with a search for lower electronic states, in our DFT code (745 atoms): 153 s on one H200.", "RPBE single point of the host alone in the dipole's cell, with a search for lower electronic states, in our DFT code (744 atoms): 149 s on one H200.", "PBEsol relaxation of the host alone in the perfect supercell, with a search for lower electronic states, in our DFT code (288 atoms): 675 s on 16 vCPUs (AMD EPYC).", "PBEsol relaxation of the defect in the perfect supercell, with a search for lower electronic states, in our DFT code, 3 runs (289 atoms): 776 to 964 s each on 16 vCPUs (AMD EPYC).", "PBEsol single point of the host alone in the perfect supercell, on a finer mesh, in our DFT code (288 atoms): 26 s on one H200.", "PBEsol single point of the defect in the perfect supercell, on a finer mesh, in our DFT code, 2 runs (289 atoms): 26 to 35 s each on one H200.", "r²SCAN single point of the defect in the perfect supercell, with a search for lower electronic states, in our DFT code (289 atoms): 1,474 s on 16 vCPUs (AMD EPYC).", "r²SCAN single point of the host alone in the perfect supercell, with a search for lower electronic states, in our DFT code (288 atoms): 1,146 s on 16 vCPUs (AMD EPYC).", "RPBE single point of the defect in the perfect supercell, with a search for lower electronic states, in our DFT code (289 atoms): 700 s on 16 vCPUs (AMD EPYC).", "RPBE single point of the host alone in the perfect supercell, with a search for lower electronic states, in our DFT code (288 atoms): 707 s on 16 vCPUs (AMD EPYC)."]}